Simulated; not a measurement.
{"material": "Fm-3m CaF₂(110) on Pm-3m Sr₃BiN(110)", "family": "junctions of semiconductors and insulators", "design": {"substrate": "Sr3BiN", "film": "CaF2", "fit": 1}, "method": "One abrupt interface between two stoichiometric slabs in vacuum, at 0 K, with the film strained to the substrate. Indices are on the axes of each space group's standard setting. Each crystal was relaxed beforehand in r²SCAN+rVV10 in VASP. The learned potential PET-MAD ranked its faces and endings, and with D3 chose the arrangement, and but for magnetic metals and some other magnets set the film's thinning and inner displacements and each slab's far face, which DFT holds as they are. r²SCAN+rVV10 in our DFT code (PAW, 480 eV, dipole correction) relaxed up to 6 Å on each side of the interface, and the same atoms of each slab alone, for up to three pairs of endings. The values are those of the pair with the highest work of separation less the cost of its two cuts, which is the potential's less what the bare slabs gain in DFT. Band edges are those of the unstrained bulk crystals in HSE06, plus any spin–orbit shift, lined up by the atoms' potentials in each slab's middle, and followed to the interface along any field there. The spin–orbit shifts of Sr₃BiN are HSE06's own, on that build. They're how far the whole zone's edges move, against the mean potential, when the coupling is turned on.", "check_against_measurements": {"summary": "The valence offsets were compared with published measurements on 103 pairs, whatever face was measured, and the conduction offsets on 40, many of them derived from measured gaps. They were 0.91 and 0.93 eV off (root mean square). Half of the valence offsets were within 0.38 eV, but 19 missed by over 1 eV, and the worst by 3.9 eV. Sorted afterwards, those with a face that is said to be made neutral by a partly filled plane, or with a warning of a field, did no better than predicting no change, and those with a gap of over 6 eV were about 1.2 eV off. The work and the dipole are unchecked. About a fifth of the library was added after this comparison: most of its magnets, ordered alloys and semimetals, every crystal of over 24 atoms, and those with Pr, Nd or a noble gas.", "properties": {"valence offset": {"bar": "missed, with a mean error in a change of 0.92 eV, against a bar of 0.35 and 1.76 for predicting no change", "least_change_taken_as_resolved": "0.95 eV"}, "conduction offset": {"bar": "missed, with a mean error in a change of 0.70 eV, against a bar of 0.35 and 1.42 for predicting no change", "least_change_taken_as_resolved": "0.95 eV"}}}, "known_limit": "Our DFT code often warns that a k-mesh, which is shifted off Γ, lacks the crystal's symmetry. For 107 bulk crystals with that warning, the HSE06 gaps were within 0.1 eV of VASP's. Its effect on the slabs is untested.", "warnings": ["Nothing tests how far the two crystals would react in time, or whether this interface could be grown. Other faces, endings or oxygen contents can give very different values."], "caution": "Some of these results are doubtful; see the notes after them.", "substrate": {"formula": "Sr3BiN", "space_group": "Pm-3m", "lattice_lengths_A": [5.209, 5.209, 5.209], "face": "(110)", "cells_in_the_ending": 1, "outer_planes_before_relaxing": "Sr, SrBiN at 1.8 Å (the cut goes through a plane of Sr₂, and leaves it partly filled, with Sr)", "on_the_relaxed_bare_face": "each element's outermost atom lies at a depth of 0.0 Å for Sr, 1.4 Å for N and 1.5 Å for Bi", "hse06_gap_eV": 0.58, "r2scan_rvv10_gap_without_spin_orbit_coupling_eV": 0.55, "spin_orbit_coupling_included": true, "bare_ionisation_energy_eV": 1.77, "bare_electron_affinity_eV": 1.19}, "film": {"formula": "CaF2", "space_group": "Fm-3m", "lattice_lengths_A": [5.427, 5.427, 5.427], "face": "(110)", "cells_in_the_ending": 1, "outer_planes_before_relaxing": "CaF₂, CaF₂ at 1.9 Å", "on_the_relaxed_bare_face": "each element's outermost atom lies at a depth of 0.0 Å for F and 0.2 Å for Ca", "note": "The lattice lengths are the unstrained crystal's, and the bare levels the strained film's.", "hse06_gap_eV": 9.49, "r2scan_rvv10_gap_without_spin_orbit_coupling_eV": 7.94, "spin_orbit_coupling_included": false, "bare_ionisation_energy_eV": 8.74, "bare_electron_affinity_eV": -0.76}, "fit": "2 cells of CaF₂(110) on 1 of Sr₃BiN(110), with [001] along [001], in 38.4 Å² and 90 atoms; the film is strained by −4.0% and −4.0% in the plane and +3.6% along its normal", "values": {"valence_offset_eV": -7.3, "conduction_offset_eV": 1.62, "work_of_separation_J_per_m2": 0.66, "shortest_distance_across_A": 2.5, "interface_dipole_eV": -0.33, "alignment": "straddling (type I), with the lower conduction edge in Sr₃BiN and the higher valence edge in Sr₃BiN"}, "standard_errors": {}, "definitions": {"valence_offset_eV": "The film's valence edge less the substrate's.", "conduction_offset_eV": "The film's conduction edge less the substrate's.", "work_of_separation_J_per_m2": "The energy to part the interface into two relaxed slabs, with the film still strained.", "shortest_distance_across_A": "The shortest distance between an atom of the substrate and one of the film.", "interface_dipole_eV": "How far joining raises the film's levels against the substrate's, from where a common vacuum level puts them."}, "search": ["the learned potential PET-MAD, with D3's dispersion, relaxed 32 placings, and has a work of separation of 0.95 J/m² for this one", "Sr₃BiN ends, before relaxing and in one cell of its face, in Sr, SrBiN at 1.8 Å (the cut goes through a plane of Sr₂, and leaves it partly filled, with Sr)", "CaF₂ ends, before relaxing and in one cell of its face, in CaF₂, CaF₂ at 1.9 Å"], "other_endings": [], "bonding": "shortest distance across 2.50 Å (F–Sr, the film's atom first); contacts within 1.17 times their covalent radii and 0.7 Å of both atoms' shortest: F–Sr 5.2 per nm² at 2.50 Å, Ca–Bi 2.6 per nm² at 3.64 Å, Ca–Sr 2.6 per nm² at 3.98 Å", "structure": {"cell_A": [[5.209, 0.0, 0.0], [0.0, 7.367, 0.0], [0.0, 0.0, 56.0]], "symbols": "Sr Sr Bi N Sr Sr Sr Bi N Sr Sr Sr Bi N Sr Sr Sr Bi N Sr Sr Sr Bi N Sr Sr Sr Bi N Sr Ca F F Ca F F Ca F F Ca F F Ca F F Ca F F Ca F F Ca F F Ca F F Ca F F Ca F F Ca F F Ca F F Ca F F Ca F F Ca F F Ca F F Ca F F Ca F F Ca F F", "substrate_atoms": 30, "positions_from_the_learned_potential_A": [[2.6, 2.09, 7.3], [0.0, 7.15, 8.63], [0.0, 3.57, 8.84], [2.6, 0.22, 8.7], [2.61, 5.4, 10.36], [2.61, 1.71, 10.71], [0.0, 3.68, 12.39], [0.0, 0.0, 12.39], [2.6, 3.68, 12.39], [2.6, 1.84, 14.23], [2.6, 5.53, 14.23], [0.0, 0.0, 16.07], [0.0, 3.68, 16.07], [2.6, 0.0, 16.07], [2.6, 5.53, 17.92], [2.6, 1.84, 17.92], [0.0, 3.68, 19.76], [0.0, 0.0, 19.76], [2.6, 3.68, 19.76], [2.6, 1.84, 21.6], [2.6, 5.53, 21.6], [0.0, 0.02, 23.46], [5.21, 3.62, 23.37], [2.6, 7.36, 23.37], [2.61, 5.36, 25.09], [2.61, 1.64, 25.52], [0.01, 3.46, 27.01], [0.01, 7.19, 26.99], [2.6, 3.78, 26.99], [2.61, 5.65, 28.55], [2.62, 5.43, 48.51], [3.91, 3.59, 48.69], [1.33, 3.59, 48.7], [0.01, 3.59, 46.75], [1.34, 5.43, 46.66], [3.89, 5.43, 46.65], [2.62, 5.43, 44.67], [3.96, 3.59, 44.69], [1.28, 3.59, 44.7], [0.01, 3.59, 42.7], [1.35, 5.43, 42.7], [3.89, 5.43, 42.7], [2.62, 5.43, 40.71], [3.95, 3.59, 40.71], [1.28, 3.59, 40.71], [0.01, 3.59, 38.72], [1.35, 5.43, 38.72], [3.89, 5.43, 38.72], [2.62, 5.43, 36.73], [3.95, 3.59, 36.73], [1.28, 3.59, 36.73], [0.01, 3.58, 34.82], [1.34, 5.44, 34.71], [3.89, 5.44, 34.71], [2.62, 5.45, 32.79], [3.94, 3.61, 32.78], [1.3, 3.61, 32.78], [0.02, 3.55, 30.99], [1.31, 5.4, 30.6], [3.93, 5.4, 30.59], [2.62, 1.75, 48.51], [3.91, 7.27, 48.69], [1.33, 7.27, 48.7], [0.01, 7.27, 46.75], [1.34, 1.75, 46.66], [3.89, 1.75, 46.65], [2.62, 1.75, 44.67], [3.96, 7.27, 44.69], [1.28, 7.27, 44.7], [0.01, 7.27, 42.7], [1.35, 1.75, 42.7], [3.89, 1.75, 42.7], [2.62, 1.75, 40.71], [3.95, 7.27, 40.71], [1.28, 7.27, 40.71], [0.01, 7.27, 38.72], [1.35, 1.75, 38.72], [3.89, 1.75, 38.72], [2.62, 1.75, 36.73], [3.95, 7.27, 36.73], [1.28, 7.27, 36.73], [0.01, 7.28, 34.79], [1.35, 1.74, 34.69], [3.89, 1.74, 34.68], [2.62, 1.74, 32.71], [3.95, 7.25, 32.68], [1.28, 7.25, 32.68], [0.01, 7.35, 30.79], [1.32, 1.78, 30.72], [3.91, 1.79, 30.72]], "relaxed_positions_A": [[2.6, 2.09, 7.3], [0.0, 7.15, 8.63], [0.0, 3.57, 8.84], [2.6, 0.22, 8.7], [2.61, 5.4, 10.36], [2.61, 1.71, 10.71], [0.0, 3.68, 12.39], [0.0, 0.0, 12.39], [2.6, 3.68, 12.39], [2.6, 1.84, 14.23], [2.6, 5.53, 14.23], [0.0, 0.0, 16.07], [0.0, 3.68, 16.07], [2.6, 0.0, 16.07], [2.6, 5.53, 17.92], [2.6, 1.84, 17.92], [0.0, 3.68, 19.76], [0.0, 0.0, 19.76], [2.6, 3.68, 19.76], [2.6, 1.84, 21.6], [2.6, 5.53, 21.6], [0.0, 0.02, 23.43], [5.21, 3.61, 23.41], [2.61, 7.36, 23.44], [2.61, 5.36, 25.08], [2.61, 1.62, 25.51], [0.0, 3.48, 26.95], [0.0, 7.21, 27.08], [2.61, 3.81, 27.02], [2.61, 5.65, 28.55], [2.61, 5.45, 48.47], [3.9, 3.61, 48.65], [1.32, 3.61, 48.65], [0.0, 3.61, 46.7], [1.33, 5.45, 46.61], [3.88, 5.45, 46.61], [2.61, 5.45, 44.63], [3.95, 3.61, 44.65], [1.27, 3.61, 44.65], [0.0, 3.61, 42.66], [1.34, 5.45, 42.66], [3.88, 5.45, 42.66], [2.61, 5.45, 40.67], [3.94, 3.61, 40.67], [1.27, 3.61, 40.67], [0.0, 3.61, 38.68], [1.34, 5.45, 38.68], [3.88, 5.45, 38.68], [2.61, 5.45, 36.69], [3.94, 3.61, 36.69], [1.27, 3.61, 36.69], [0.0, 3.61, 34.74], [1.34, 5.46, 34.71], [3.88, 5.46, 34.71], [2.61, 5.47, 32.71], [3.93, 3.64, 32.77], [1.29, 3.64, 32.77], [0.01, 3.57, 30.93], [1.31, 5.43, 30.67], [3.91, 5.43, 30.67], [2.61, 1.76, 48.47], [3.9, 7.29, 48.65], [1.32, 7.29, 48.65], [0.0, 7.29, 46.7], [1.33, 1.77, 46.61], [3.88, 1.77, 46.61], [2.61, 1.77, 44.63], [3.95, 7.29, 44.65], [1.27, 7.29, 44.65], [0.0, 7.29, 42.66], [1.34, 1.77, 42.66], [3.88, 1.77, 42.66], [2.61, 1.77, 40.67], [3.94, 7.29, 40.67], [1.27, 7.29, 40.67], [0.0, 7.29, 38.68], [1.34, 1.77, 38.68], [3.88, 1.77, 38.68], [2.61, 1.77, 36.69], [3.94, 7.29, 36.69], [1.27, 7.29, 36.69], [0.0, 7.29, 34.7], [1.34, 1.76, 34.7], [3.88, 1.76, 34.7], [2.61, 1.76, 32.68], [3.95, 7.27, 32.7], [1.27, 7.27, 32.7], [0.0, 7.37, 30.71], [1.31, 1.8, 30.8], [3.91, 1.8, 30.8]], "largest_force_eV_per_A": 0.018}, "notes_on_the_results": {"warnings": ["Sr₃BiN's bare levels, and so the dipole, are those of its partly filled plane, and may be far from a real surface's. So may the line-up, where the crystals hardly bond.", "In the slab of CaF₂, the elements' potentials have shifted from the bulk's by amounts that differ by 0.38 eV, and their mean places its edges.", "The comparison with measurements had no search of the whole zone, and took every spin–orbit shift from r²SCAN, so it doesn't test how the edges of Sr₃BiN are found here."]}, "run_times": ["structure search with the learned potential PET-MAD and D3 (90 atoms): 174 s on 16 vCPUs (AMD EPYC).", "r²SCAN+rVV10 potentials and edges of a bulk crystal in our DFT code, 2 runs (3 to 5 atoms): 5 to 9 s each on 16 vCPUs (AMD EPYC, Intel Xeon).", "HSE06 band edges of a bulk crystal in our DFT code, 2 runs (3 to 5 atoms): 5 to 6 s each on 16 vCPUs (AMD EPYC, Intel Xeon).", "r²SCAN+rVV10 relaxation of a slab in our DFT code (90 atoms): 1,096 s on 16 vCPUs (Intel Xeon).", "r²SCAN+rVV10 single point of a slab in our DFT code, 3 runs (30 to 90 atoms): 32 to 200 s each on 16 vCPUs (Intel Xeon).", "r²SCAN+rVV10 relaxation of a slab in our DFT code, 2 runs (30 to 60 atoms): 42 to 76 s each on 16 vCPUs (Intel Xeon).", "HSE06 band edges of Sr₃BiN, at listed points and over the zone, in our DFT code (5 atoms): 8 s on 16 vCPUs (AMD EPYC).", "HSE06 band edges of Sr₃BiN over the zone, without and with spin–orbit coupling, each started from r²SCAN, in our DFT code (5 atoms): 65 s on 16 vCPUs (Intel Xeon).", "HSE06 band edges of CaF₂, at listed points and over the zone, in our DFT code (3 atoms): 7 s on 16 vCPUs (AMD EPYC)."]}